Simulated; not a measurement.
{"series": "Crystals of B and Mo", "what_changes": "the composition, and with it the structure", "about": "These values are gathered from the members' own records, and the series may have further members that aren't given here. A pair of members is compared in the methods that have both. The methods disagree on it if two put it in opposite orders, each by more than any stated margin, and it's otherwise too close to tell if one is within that margin. Signs are counted likewise. A percentage is null where the mean size is within the margin. Agreement between methods doesn't show that they're right.", "quantities": [{"quantity": "the static energy of formation from the elements, in eV an atom", "methods_and_checks": ["Plane-wave PAW DFT, with no Hubbard U or spin–orbit coupling. rev-vdW-DF2 made the structures, and the other functionals are single points on those. Each energy had a search for lower electronic states, and is extrapolated to no smearing. optB88-vdW is close kin to rev-vdW-DF2, so their agreement shows little, and RPBE has no dispersion, which leaves layered and molecular crystals strained or unbound. B is counted from α-boron. This sort of solid hasn't been checked against measurements here."], "members": [{"member": "MoB2 in R-3m (166)", "rev-vdW-DF2": -0.445, "r²SCAN+rVV10": -0.458, "optB88-vdW": -0.406, "RPBE": -0.44}, {"member": "MoB in I4_1/amd (141)", "rev-vdW-DF2": -0.506, "r²SCAN+rVV10": -0.539, "optB88-vdW": -0.45, "RPBE": -0.509}, {"member": "Mo3B2 in P4/mbm (127)", "rev-vdW-DF2": -0.387, "r²SCAN+rVV10": -0.412, "optB88-vdW": -0.343, "RPBE": -0.384}, {"member": "Mo2B in I4/mcm (140)", "rev-vdW-DF2": -0.32, "r²SCAN+rVV10": -0.337, "optB88-vdW": -0.282, "RPBE": -0.324}], "agreement": {"margin": 0.01, "all methods": {"on_each_member's_sign": {"agree": 4, "disagree": 0}, "on_each_pair's_order": {"agree": 6, "disagree": 0}}, "r²SCAN+rVV10 against rev-vdW-DF2": {"on_each_member's_sign": {"agree": 4, "disagree": 0}, "on_each_pair's_order": {"agree": 6, "disagree": 0}, "mean_difference": -0.022, "mean_absolute_difference_as_percent_of_the_mean_size": 5.3, "mean_absolute_difference_in_changes_between_members_as_percent_of_their_mean_size": 11.0}, "optB88-vdW against rev-vdW-DF2": {"on_each_member's_sign": {"agree": 4, "disagree": 0}, "on_each_pair's_order": {"agree": 6, "disagree": 0}, "mean_difference": 0.0442, "mean_absolute_difference_as_percent_of_the_mean_size": 10.7, "mean_absolute_difference_in_changes_between_members_as_percent_of_their_mean_size": 9.6}, "RPBE against rev-vdW-DF2": {"on_each_member's_sign": {"agree": 4, "disagree": 0}, "on_each_pair's_order": {"agree": 6, "disagree": 0}, "mean_difference": 0.00025, "mean_absolute_difference_as_percent_of_the_mean_size": 0.9, "mean_absolute_difference_in_changes_between_members_as_percent_of_their_mean_size": 5.4}}}]}